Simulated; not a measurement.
{"material": "Fm-3m YP(100) on Fm-3m MnSe(100)", "family": "metals on semiconductors and insulators", "design": {"substrate": "MnSe", "film": "YP", "fit": 1}, "method": "One abrupt interface between two stoichiometric slabs in vacuum, at 0 K, with the film strained to the substrate. Indices are on the axes of each space group's standard setting. Each crystal was relaxed beforehand in r²SCAN+rVV10 in VASP. The learned potential PET-MAD ranked its faces and endings, and with D3 chose the arrangement, and but for magnetic metals and some other magnets set the film's thinning and inner displacements and each slab's far face, which DFT holds as they are. r²SCAN+rVV10 in our DFT code (PAW, 480 eV, dipole correction) relaxed up to 6 Å on each side of the interface, and the same atoms of each slab alone, for up to three pairs of endings. The values are those of the pair with the highest work of separation less the cost of its two cuts, which is the potential's less what the bare slabs gain in DFT. Band edges are those of the unstrained bulk crystals in HSE06, plus any spin–orbit shift from r²SCAN in VASP, lined up by the atoms' potentials in each slab's middle, and followed to the interface along any field there.", "check_against_measurements": {"summary": "The barriers were compared with published measurements on 249 pairs, whatever face was measured and with a pair's two barriers related by its measured gap, and were 0.45 eV off for electrons and 0.53 for holes (root mean square), with the largest misses on wide gaps. Their differences between two substrates under one metal beat predicting none, though for electrons only narrowly without the gaps of over 5 eV, but those between two metals on one substrate didn't: they were 0.44 eV off against 0.38, though 70% of those measured at 0.2 eV or more had the right sign. The works were compared with those of 62 pairs, mostly from liquid drops on ceramics or glass and then raised by 28% (the median by which the solid metals' calculated surface energies exceed their liquids' measured surface tensions), and were 0.76 J/m² too high on average, most of all on nitrides, SiC and diamond, and their differences were worse than predicting none (1.04 against 0.54 J/m²). The dipole is unchecked. Where two metals' barriers were calculated to differ by 0.65 eV or more, the measured difference was typically a third of that, so a ranking of metals is the calculation's, and may not hold in real contacts. The 25 electron barriers that were calculated at 0.6 eV or less, with 1.5 eV or more for holes, were 0.5 eV too low on average. About a fifth of the library was added after this comparison: most of its magnets, ordered alloys and semimetals, every crystal of over 24 atoms, and those with Pr, Nd or a noble gas. Eleven electron barriers with those metals, seven of them Cr's, were then 0.77 eV off, or 0.43 without Cr on BN, which was 2.2 eV too low. Three more were stopped unfinished.", "properties": {"electron barrier": {"bar": "missed, with an error in a change of substrate of 0.63 eV, against a bar of 0.40 and 1.31 for predicting no change", "least_change_taken_as_resolved": "0.65 eV"}, "hole barrier": {"bar": "missed, with an error in a change of substrate of 0.80 eV, against a bar of 0.40 and 1.71 for predicting no change", "least_change_taken_as_resolved": "0.8 eV"}}, "failed": {"a barrier's change between two metals on one substrate": "an error of 0.44 eV, against a bar of 0.40 and 0.38 for predicting no change", "work of separation": "an error in a change of 1.04 J/m², against a bar of 0.45 and 0.54 for predicting no change"}}, "known_limit": "Against measurements of liquid metals on crystals with a gap, this method's works of separation did worse than predicting no change. They are those of ideal, clean faces, and can be many times the measured ones, above all on diamond, SiC and nitrides. Our DFT code often warns that a k-mesh, which is shifted off Γ, lacks the crystal's symmetry. For 107 bulk crystals with that warning, the HSE06 gaps were within 0.1 eV of VASP's. Its effect on the slabs is untested.", "warnings": ["HSE06 can miss a magnet's gap by over 1 eV. It makes those of iron(III)'s and chromium(III)'s oxides too wide, and those of manganese(II)'s compounds too narrow.", "Nothing tests how far the two crystals would react in time, or whether this interface could be grown. Other faces, endings or oxygen contents can give very different values."], "caution": "Some of these results are doubtful; see the notes after them.", "substrate": {"formula": "MnSe", "space_group": "Fm-3m", "lattice_lengths_A": [5.398, 5.398, 5.398], "face": "(100)", "cells_in_the_ending": 1, "outer_planes_before_relaxing": "Mn₂Se₂, Mn₂Se₂ at 2.7 Å", "on_the_relaxed_bare_face": "each element's outermost atom lies at a depth of 0.0 Å for Se and 0.3 Å for Mn", "space_group_note": "The group is that without the spins. The cell was relaxed in a magnetic order of lower symmetry.", "hse06_gap_eV": 2.2, "r2scan_rvv10_gap_without_spin_orbit_coupling_eV": 1.45, "spin_orbit_coupling_included": true, "bare_ionisation_energy_eV": 4.95, "bare_electron_affinity_eV": 2.76}, "film": {"formula": "YP", "space_group": "Fm-3m", "lattice_lengths_A": [5.67, 5.67, 5.67], "face": "(100)", "cells_in_the_ending": 1, "outer_planes_before_relaxing": "YP, YP at 2.8 Å", "on_the_relaxed_bare_face": "each element's outermost atom lies at a depth of 0.0 Å for P and 0.1 Å for Y", "note": "The lattice lengths are the unstrained crystal's, and the bare levels the strained film's.", "bare_work_function_eV": 4.01}, "fit": "2 cells of YP(100) on 1 of MnSe(100), with [011] along [011], in 29.1 Å² and 56 atoms; the film is strained by −4.7% and −4.8% in the plane and +0.6% along its normal", "values": {"electron_barrier_eV": 1.95, "hole_barrier_eV": 0.25, "work_of_separation_J_per_m2": 1.42, "shortest_distance_across_A": 2.63, "interface_dipole_eV": -0.69}, "standard_errors": {"electron_barrier_eV": 0.2, "hole_barrier_eV": 0.2, "interface_dipole_eV": 0.2}, "definitions": {"electron_barrier_eV": "The substrate's conduction edge less the Fermi level.", "hole_barrier_eV": "The Fermi level less the substrate's valence edge.", "work_of_separation_J_per_m2": "The energy to part the interface into two relaxed slabs, with the film still strained.", "shortest_distance_across_A": "The shortest distance between an atom of the substrate and one of the film.", "interface_dipole_eV": "How far joining raises the film's levels against the substrate's, from where a common vacuum level puts them.", "standard_errors": "Rough allowances for tied endings, a field in a slab, charge in r²SCAN's bands or a semimetal's gap on the k-mesh. They aren't statistical, and leave out the method's own error."}, "search": ["the learned potential PET-MAD, with D3's dispersion, relaxed 32 placings, and has a work of separation of 1.40 J/m² for this one", "MnSe ends, before relaxing and in one cell of its face, in Mn₂Se₂, Mn₂Se₂ at 2.7 Å", "YP ends, before relaxing and in one cell of its face, in YP, YP at 2.8 Å", "the potential has no spin, and was given Mg in place of Mn"], "other_endings": [], "bonding": "shortest distance across 2.63 Å (P–Mn, the film's atom first); contacts within 1.17 times their covalent radii and 0.7 Å of both atoms' shortest: P–Mn 6.9 per nm² at 2.63 Å, Y–Se 6.9 per nm² at 2.87 Å", "magnetism": ["bulk MnSe is antiferromagnetic, with 4.4 µB on Mn, which came lowest from 3 collinear starts in VASP's r²SCAN before it was relaxed, by 59 meV for each magnetic atom; longer and non-collinear orders weren't tried, and the real crystal's may differ", "in our DFT code's spheres, which differ from VASP's, its magnetic atoms nearest the interface have 4.3 µB on Mn, against 4.3 µB on Mn at the bare face; inside the slab they have 4.4 µB on Mn", "MnSe's cells are counted as magnetic ones, and its slab's moments needn't cancel", "MnSe's spin–orbit shifts are for one arbitrary direction of its spins", "with spins started as in the bulk, the joined cell has 0.0 µB, and its parts 0.0"], "moments_of_the_structures_atoms_bohr_magnetons": [4.36, 0.02, -4.36, -0.02, 4.38, -0.01, -4.38, 0.01, 4.36, 0.0, -4.36, -0.0, 4.35, -0.0, -4.35, 0.0, 4.35, -0.0, -4.35, 0.0, 4.35, -0.0, -4.35, 0.0, 4.36, -0.0, -4.36, 0.0, 4.36, -0.0, -4.36, 0.0, 4.31, -0.01, -4.31, 0.01, -0.0, 0.0, 0.0, -0.0, 0.0, 0.0, -0.0, -0.0, 0.01, -0.01, 0.0, -0.0, -0.0, 0.0, -0.0, -0.0, 0.0, 0.0, -0.01, 0.01], "structure": {"cell_A": [[3.82, 0.0, 0.0], [0.0, 7.63, 0.0], [0.0, 0.0, 50.4]], "symbols": "Mn Se Mn Se Mn Se Mn Se Mn Se Mn Se Mn Se Mn Se Mn Se Mn Se Mn Se Mn Se Mn Se Mn Se Mn Se Mn Se Mn Se Mn Se Y P Y P Y P Y P Y P Y P Y P Y P Y P Y P", "substrate_atoms": 36, "positions_from_the_learned_potential_A": [[3.82, 7.61, 7.37], [1.91, 1.88, 7.14], [3.82, 3.79, 7.37], [1.91, 5.69, 7.14], [1.91, 1.88, 9.89], [3.82, 3.79, 10.0], [1.91, 5.7, 9.9], [3.82, 7.6, 10.0], [0.0, 3.79, 12.71], [1.91, 5.7, 12.71], [0.0, 7.6, 12.71], [1.91, 1.88, 12.71], [1.91, 5.7, 15.41], [0.0, 7.61, 15.41], [1.91, 1.88, 15.41], [0.0, 3.79, 15.41], [-0.0, 7.61, 18.11], [1.91, 1.89, 18.11], [0.0, 3.8, 18.11], [1.91, 5.7, 18.11], [1.91, 1.89, 20.81], [0.0, 3.8, 20.81], [1.91, 5.71, 20.81], [-0.0, 7.62, 20.81], [-0.0, 3.81, 23.51], [1.91, 5.71, 23.51], [-0.0, 7.62, 23.51], [1.91, 1.9, 23.51], [1.91, 5.72, 26.19], [0.0, 7.62, 26.27], [1.91, 1.9, 26.19], [0.0, 3.81, 26.27], [0.0, 7.63, 29.04], [1.91, 1.9, 28.94], [0.0, 3.81, 29.04], [1.91, 5.71, 28.93], [1.91, 5.71, 43.12], [0.01, 3.81, 43.26], [0.0, 3.8, 40.36], [1.91, 5.71, 40.34], [1.91, 5.71, 37.5], [0.0, 3.8, 37.5], [0.0, 3.8, 34.64], [1.91, 5.71, 34.65], [1.91, 5.71, 31.8], [0.0, 3.81, 31.8], [1.91, 1.9, 43.12], [0.01, 7.62, 43.26], [0.0, 7.62, 40.36], [1.91, 1.9, 40.34], [1.91, 1.89, 37.5], [0.0, 7.62, 37.5], [0.0, 7.62, 34.64], [1.91, 1.9, 34.65], [1.91, 1.9, 31.81], [0.0, 7.62, 31.8]], "relaxed_positions_A": [[3.82, 7.61, 7.37], [1.91, 1.88, 7.14], [3.82, 3.79, 7.37], [1.91, 5.69, 7.14], [1.91, 1.88, 9.89], [3.82, 3.79, 10.0], [1.91, 5.7, 9.9], [3.82, 7.6, 10.0], [0.0, 3.79, 12.71], [1.91, 5.7, 12.71], [0.0, 7.6, 12.71], [1.91, 1.88, 12.71], [1.91, 5.7, 15.41], [0.0, 7.61, 15.41], [1.91, 1.88, 15.41], [0.0, 3.79, 15.41], [0.0, 7.61, 18.11], [1.91, 1.89, 18.11], [0.0, 3.8, 18.11], [1.91, 5.7, 18.11], [1.91, 1.89, 20.81], [0.0, 3.8, 20.81], [1.91, 5.71, 20.81], [0.0, 7.62, 20.81], [0.0, 3.81, 23.51], [1.91, 5.71, 23.51], [0.0, 7.62, 23.51], [1.91, 1.9, 23.51], [1.91, 5.73, 26.19], [0.0, 7.63, 26.25], [1.91, 1.91, 26.19], [0.0, 3.81, 26.25], [0.0, 7.63, 29.1], [1.91, 1.9, 28.88], [0.0, 3.81, 29.1], [1.91, 5.71, 28.88], [1.91, 5.72, 43.15], [0.0, 3.81, 43.28], [0.0, 3.81, 40.38], [1.91, 5.72, 40.36], [1.91, 5.71, 37.52], [0.0, 3.81, 37.52], [0.0, 3.81, 34.64], [1.91, 5.71, 34.64], [1.91, 5.71, 31.76], [0.0, 3.81, 31.74], [1.91, 1.9, 43.15], [0.0, 7.63, 43.28], [0.0, 7.62, 40.38], [1.91, 1.9, 40.36], [1.91, 1.9, 37.52], [0.0, 7.62, 37.52], [0.0, 7.62, 34.64], [1.91, 1.9, 34.64], [1.91, 1.9, 31.76], [0.0, 7.62, 31.74]], "largest_force_eV_per_A": 0.038}, "notes_on_the_results": {"warnings": ["The Fermi level has reached r²SCAN's own valence band, whose carriers hold it back, so the barriers are less sure. The edges are read just behind the relaxed atoms.", "YP has few states at its Fermi level, which its faces, strain or doping can therefore move, and it's calculated without spin–orbit coupling."]}, "run_times": ["structure search with the learned potential PET-MAD and D3 (56 atoms): 99 s on 16 vCPUs (AMD EPYC).", "r²SCAN+rVV10 potentials and edges of a bulk crystal in our DFT code (4 atoms): 10 s on 16 vCPUs (AMD EPYC).", "HSE06 band edges of a bulk crystal in our DFT code (4 atoms): 18 s on 16 vCPUs (AMD EPYC).", "r²SCAN+rVV10 relaxation of a slab in our DFT code, 3 runs (20 to 56 atoms): 41 to 197 s each on 16 vCPUs (AMD EPYC, Intel Xeon).", "r²SCAN+rVV10 single point of a slab in our DFT code, 2 runs (36 to 56 atoms): 143 to 554 s each on 60 vCPUs (Intel Xeon).", "r²SCAN+rVV10 single point of a slab in our DFT code (20 atoms): 47 s on 16 vCPUs (Intel Xeon)."]}